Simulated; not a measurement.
{"formula": "Sc2Ni6P5", "space_group": "I4/mmm", "property": "plasma frequency and Fermi velocity", "method": {"name": "r²SCAN", "program": "The DFT code and BoltzTraP2 26.3.1", "known_error": "In our tests on 28 metals, its plasma frequencies missed the measured ones by 13% in the median and were mostly too high, most of all in the magnets Fe and FeSn, at 1.7 and 2.6 times the measured."}, "notes": ["BoltzTraP2 interpolated the bands from 335 irreducible k-points. The sums over the Fermi surface are at 300 K, without spin–orbit coupling. The plasma frequency is Drude's, unscreened. All electrons are taken to have one mean free path λ, which isn't calculated. Correlations that make electrons heavier are left out."], "values": {"plasma_frequency_eV": 4.0, "rms_fermi_velocity_1e5_m_per_s": 4.2, "resistivity_times_mean_free_path_1e-16_ohm_m2": 13.4, "lowest_plasma_frequency_eV": 3.47, "highest_plasma_frequency_eV": 4.23, "resistivity_times_mean_free_path_along_best_axis_1e-16_ohm_m2": 11.7, "resistivity_times_mean_free_path_along_worst_axis_1e-16_ohm_m2": 19.0}, "structure": {"cell": {"a": 3.738, "c": 23.509}, "sites": [["Sc", "4e", 0, 0, 0.1524], ["Ni", "4d", 0, 0.5, 0.25], ["Ni", "8g", 0, 0.5, 0.0551], ["P", "2a", 0, 0, 0], ["P", "4e", 0, 0, 0.3018], ["P", "4e", 0, 0, 0.3956]], "relaxed_in": "r²SCAN", "starting_structure": "a guess, made by putting other elements into another crystal's structure, and relaxing or resizing it with learned potentials"}, "ground_state": {"method": "r²SCAN", "program": "dft", "energy_above_hull_meV_per_atom": 15, "magnetic_order": "none"}, "notes_on_the_results": {"notes": ["The plasma frequency is 4.23 eV in the ab plane and 3.47 along c, with a root mean square of 4.00. On their own k-mesh, these sums have 0.44 states per eV and atom at the Fermi level.", "The resistivity times λ is 11.7 × 10⁻¹⁶ Ω m² in the ab plane and 19.0 along c, with a harmonic mean of 13.4."]}, "run_times": {"this_property": ["r²SCAN single point with band energies (13 atoms, 256 k-points, bands at 63 k-points): 20 s on 4 vCPUs (AMD EPYC).", "r²SCAN single point with band energies, 4 runs (13 atoms, 256 k-points): from 10 s (bands at 132 k-points) to 21 s (bands at 320 k-points) on 16 vCPUs (AMD EPYC), summing to 66 s.", "BoltzTraP2, band interpolation and Boltzmann transport, 3 runs (13 atoms, 6 bands): from 3 s (63 irreducible k-points) to 5 s (132 irreducible k-points) on 4 vCPUs (AMD EPYC), summing to 12 s.", "Together these used 20 vCPU-minutes."]}}